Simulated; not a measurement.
{"formula": "Cs3AtO4", "space_group": "Imm2", "property": "band gap", "method": {"name": "HSE06, without phonons or spin–orbit coupling, but for the values that name the coupling", "program": "dft", "known_error": "In our tests on 150 semiconductors to which it gave 1 to 4 eV, HSE06 missed the measured gap by 0.3 eV on average, and was up to about 1 eV too narrow in ionic ones."}, "notes": ["HSE06's band edges were sought on its k-mesh, at points where the ground state's bands lie at or near their edges, and where its own levels pointed to a narrower gap. So a place that symmetry doesn't fix is usually taken from those bands, and is only rough.", "The change that spin–orbit coupling makes to the gap is from HSE06 made self-consistent with it.", "In our tests on 16 gaps under 4 eV, HSE06 with the coupling was 0.2 eV narrower than measured on average, and it can be 1 eV narrower in an ionic crystal.", "Coordinates of k are in the reciprocal axes of the conventional cell.", "The remaining notes are on the crystal's structure and ground state.", "Nearly all the compounds of At from which the hull is built are copies of like elements' compounds, so a missing competing phase is likelier than usual.", "Spin–orbit coupling, left out unless a result names it, is strong in At. In our r²SCAN tests it raised four astatides' formation energies by 0.2 eV per At atom, lowered KAtF₄'s by as much, and narrowed the astatides' gaps by up to 0.9 eV."], "values": {"band_gap_eV": 3.17, "gap_type": "indirect", "valence_top_at": "zone-boundary point k = (0.5, 0.5, 0)", "conduction_bottom_at": "near k = (0.44, 0.07, 0)", "least_direct_gap_eV": 3.21, "least_direct_gap_at": "zone-boundary point k = (0.5, 0.5, 0)", "band_gap_with_spin_orbit_eV": 3.02, "least_direct_gap_with_spin_orbit_eV": 3.05}, "structure": {"cell": {"a": 6.486, "b": 9.969, "c": 6.239}, "sites": [["Cs", "2a", 0, 0, 0], ["Cs", "4d", 0, 0.2473, 0.4685], ["At", "2b", 0, 0.5, 0.9679], ["O", "4c", 0.2688, 0, 0.6655], ["O", "4d", 0, 0.2939, 0.9464]], "relaxed_in": "r²SCAN+rVV10", "starting_structure": "a guess, made by putting other elements into another crystal's structure, with its cell estimated from like compounds, by learned potentials and a fit to DFT's volumes"}, "ground_state": {"method": "r²SCAN+rVV10", "program": "dft", "energy_above_hull_meV_per_atom": 33, "band_gap_eV": 2.36, "band_gap_with_spin_orbit_eV": 2.21, "magnetic_order": "none"}, "notes_on_the_results": {"notes": ["At their nearest, the two edges' k-points lie 0.28 Å⁻¹ apart."]}, "run_times": {"this_property": ["HSE06 single point with band energies, 2 runs (8 atoms): 17 s (3×3×3 k-mesh, bands at 4 k-points) and 30 s (48 k-points, bands at 5 k-points) on 16 vCPUs (Intel Xeon).", "HSE06+SOC single point with band energies (8 atoms, 3×3×3 k-mesh, bands at 4 k-points): 2.6 min on 16 vCPUs (Intel Xeon).", "Together these used 54 vCPU-minutes."]}}